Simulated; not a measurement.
{"property": "how strain changes a point defect's energies", "host": "wurtzite GaN", "formula": "GaN", "defect": "Be on a site of Ga paired with Sn on a site of Ga", "symbol": "Be_Ga–Sn_Ga", "method": "Plane-wave PAW DFT, in a supercell of 156 sites with one k-point away from Γ, Gaussian smearing of 0.01 eV and no symmetry, at 0 K and without vibrations, dispersion or spin–orbit coupling. Each charge starts from its own lowest site, structure and spin, which a search of many sites, rebonded shapes and random moves had found in r²SCAN and HSE06, without strain and with an older build. HSE06 relaxed the atoms to 0.005 eV/Å without strain, and to 0.01 at each strain of the series. DD-r²SCAN and r²SCAN each moved the atoms again, without strain. Each method has its own lattice and elastic constants, and its cutoff's middle is 510 eV in HSE06, 570 eV in DD-r²SCAN and 570 eV in r²SCAN. DD-r²SCAN is a dielectric-dependent global hybrid on r²SCAN, whose 18.4% of exact exchange is the inverse of r²SCAN's optical permittivity. G₀W₀ gives only the slope of the host's gap, on r²SCAN's orbitals and lattice and among 6×6×2 k-points, and warned that its gap or screening isn't converged. Each relaxed cell was searched for lower electronic states. A strained one starts from the unstrained structure and magnetic order, so another form may come lower under strain. Dipoles come from the stress less the perfect supercell's, averaged over the defect's own symmetry.", "known_error": "Against measurements, and as a share of their mean size, HSE06 missed the volumes of 12 dopants in Si, Ge, GaAs and diamond by 20% on average, the pressure shifts of 16 levels in Si, Ge, GaAs and InP by 19%, and the traceless dipoles of 6 defects in Si and diamond by 26%, with every clear sign right. Most of those levels' shifts are largely the band's own. No other host was checked, and so no oxide or nitride.", "definitions": "Strain and stress are positive in tension. The conventional cell's a lies along x and its b in the plane of x and y, and tensors are listed as xx, yy, zz, yz, xz and xy. The elastic dipole is minus the formation energy's slope in the strain, with the atoms' chemical potentials fixed. The relaxation volume is that energy's slope in the pressure, where 1 Å³ is 6.24 meV/GPa. It's the crystal's change of volume at a fixed number of sites. An atom's listed neighbours are only its nearest, and may leave out bonds that are over about a tenth longer. Under biaxial strain the crystal is a film on the named plane with a free face, and under uniaxial stress a bar along the named direction with free sides, both by linear elasticity. Slopes are for the printed orientation under each equivalent plane or direction. The series takes at each sign the one that lowers the energy most, as if the defect could turn. The values hold only for the printed form and its copies under the host's symmetry. Any form on an unlike site or along an unlike bond (basal instead of along c, or the reverse) wasn't strained, though it can lie close in energy and have slopes of the other sign.", "notes": [], "host_crystal": {"space_group": "P6_3mc", "a_b_c_Å": {"HSE06": [3.185, 3.185, 5.178], "DD-r²SCAN": [3.171, 3.171, 5.157], "r²SCAN": [3.184, 3.184, 5.184]}, "volume_per_atom_Å3": {"HSE06": 11.37, "DD-r²SCAN": 11.23, "r²SCAN": 11.38}, "bulk_modulus_GPa": {"HSE06": 199, "DD-r²SCAN": 209, "r²SCAN": 196}, "elastic_constants_in_HSE06_GPa": {"C11": 368, "C12": 134, "C13": 96, "C33": 402, "C44": 101, "C66": 117}, "band_gap_eV": {"HSE06": 3.22, "DD-r²SCAN": 3.81, "r²SCAN": 2.37}, "gap_under_pressure_meV_per_GPa": {"HSE06": 38.6, "DD-r²SCAN": 37.6, "r²SCAN": 35.7, "G₀W₀": 46.2}}, "states": [{"charge": 0, "net_spin_μB": 0, "structure_in_HSE06": {"point_group_within_0.1_Å": "m", "in_words": "One Sn has 4 N at 2.02 to 2.07 Å, and lies on a site of Ga, which in the perfect crystal has 4 neighbours at a mean 1.95 Å. One Be has 4 N at 1.80 to 1.86 Å, and lies on a site of Ga, which in the perfect crystal has 4 neighbours at a mean 1.95 Å.", "nearest_atoms_Å": ["Be 0.79 0.46 -1.28", "Sn -0.79 -0.46 1.28", "N 0.76 2.17 -1.84", "N 2.26 -0.42 -1.84", "N -0.74 -0.43 -1.81", "N 0.85 0.49 0.58", "N -0.83 -2.41 0.68", "N -2.50 0.48 0.68", "N -0.83 -0.48 3.35"]}, "Bader_charges_and_volumes_in_HSE06": "Sn +2.06 e and 12.8 Å³; Be +1.72 e and 1.7 Å³; the perfect host's Ga +1.69 e and 9.1 Å³; the perfect host's N -1.69 e and 13.7 Å³", "elastic_dipole_eV": {"HSE06": [-1.2, -1.4, -1.8, 0.1, 0.2, 0.2], "DD-r²SCAN": [-0.7, -1.0, -1.4, 0.1, 0.2, 0.2], "r²SCAN": [-0.7, -0.9, -1.3, 0.1, 0.2, 0.2]}, "relaxation_volume_Å3": {"HSE06": -1.2, "DD-r²SCAN": -0.8, "r²SCAN": -0.8}, "slopes_of_the_formation_energy": {"meV_per_%_of_biaxial_strain": {"(0 0 1)": {"HSE06": 18, "DD-r²SCAN": 11, "r²SCAN": 10}}, "meV_per_%_of_strain_under_uniaxial_stress": {"[1 0 0], [1 1 0]": {"HSE06": 4, "DD-r²SCAN": 2, "r²SCAN": 2}, "[0 1 0]": {"HSE06": 9, "DD-r²SCAN": 7, "r²SCAN": 7}}}}], "agreement_of_the_methods": "Each of the defect's volumes and slopes has 3 methods. Of the 3 that aren't close to zero, they agree on every sign, and their range is a median 33% of the largest size.", "series_in_HSE06": {"hydrostatic_pressure": {"volume_change_%": [-1.5, 0.0, 1.5], "pressure_GPa": [3.09, 0.0, -2.88], "band_gap_eV": [3.341, 3.225, 3.11], "charge_0": {"change_in_formation_energy_meV": [-24, 0, 20], "mean_distance_from_Sn_to_its_4_nearest_N_Å": [2.034, 2.042, 2.05], "mean_distance_from_Be_to_its_4_nearest_N_Å": [1.812, 1.826, 1.84]}}, "biaxial_strain_on_(0 0 1)": {"strain_%": [-2.0, -1.0, 0.0, 1.0, 2.0], "stress_GPa": [-9.77, -4.71, 0.0, 4.37, 8.4], "volume_change_per_unit_strain": 1.52, "band_gap_eV": [3.321, 3.282, 3.225, 3.094, 2.944], "charge_0": {"change_in_formation_energy_meV": [-53, -22, 0, 13, 18], "mean_distance_from_Sn_to_its_4_nearest_N_Å": [2.026, 2.034, 2.042, 2.051, 2.059], "mean_distance_from_Be_to_its_4_nearest_N_Å": [1.798, 1.812, 1.826, 1.84, 1.855]}}, "uniaxial_stress_along_[1 0 0]_unless_another_is_named": {"strain_%": [-1.0, 0.0, 1.0], "stress_GPa": [-3.15, 0.0, 3.02], "volume_change_per_unit_strain": 0.52, "band_gap_eV": [3.206, 3.225, 3.166], "charge_0": {"direction": ["[0 1 0]", null, "[1 0 0]"], "change_in_formation_energy_meV": [-10, 0, 3], "mean_distance_from_Sn_to_its_4_nearest_N_Å": [2.04, 2.042, 2.045], "mean_distance_from_Be_to_its_4_nearest_N_Å": [1.821, 1.826, 1.831]}}}, "run_times": ["HSE06 relaxation and search for lower states of the perfect supercell, in the DFT code (156 atoms): 30 s on one H200.", "HSE06 relaxation and search for lower states, in the DFT code (156 atoms): 43 s on one H100.", "HSE06 relaxations and searches for lower states under strain of the perfect supercell, in the DFT code, 4 runs (156 atoms): 46 to 88 s each on one H200.", "HSE06 relaxations and searches for lower states under strain, in the DFT code (156 atoms): 228 s on one H100.", "DD-r²SCAN relaxation and search for lower states of the perfect supercell, in the DFT code (156 atoms): 40 s on one H200.", "DD-r²SCAN relaxation and search for lower states, in the DFT code (156 atoms): 38 s on one H100.", "r²SCAN relaxation and search for lower states of the perfect supercell, in the DFT code (156 atoms): 181 s on 8 vCPUs (AMD EPYC).", "r²SCAN relaxation and search for lower states, in the DFT code (156 atoms): 265 s on 8 vCPUs (AMD EPYC 9755)."]}